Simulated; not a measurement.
{"formula": "TiSeO3F2", "space_group": "P2_1/c", "property": "band gap", "method": {"name": "HSE06, without phonons or spin–orbit coupling, but for the values that name the coupling", "program": "dft"}, "notes": ["HSE06's band edges were sought on its k-mesh, at points where the ground state's bands lie at or near their edges, and where its own levels pointed to a narrower gap. So a place that symmetry doesn't fix is usually taken from those bands, and is only rough.", "Coordinates of k are in the reciprocal axes of the conventional cell."], "structure": {"cell": {"a": 6.524, "b": 7.309, "c": 17.319, "beta": 112.12}, "sites": [["Ti", "4e", 0.1171, 0.1015, 0.372], ["Ti", "4e", 0.1216, 0.5792, 0.3723], ["Se", "4e", 0.3387, 0.1592, 0.642], ["Se", "4e", 0.4448, 0.6614, 0.6433], ["O", "4e", 0.052, 0.1589, 0.8732], ["O", "4e", 0.1656, 0.1622, 0.1292], ["O", "4e", 0.1828, 0.5209, 0.1466], ["O", "4e", 0.394, 0.52, 0.3547], ["O", "4e", 0.4074, 0.1585, 0.3678], ["O", "4e", 0.4772, 0.6793, 0.7511], ["F", "4e", 0.0168, 0.0972, 0.2494], ["F", "4e", 0.1953, 0.6586, 0.8603], ["F", "4e", 0.2175, 0.0629, 0.4828], ["F", "4e", 0.2649, 0.6093, 0.4833]], "relaxed_in": "r²SCAN+rVV10", "starting_structure": "a guess, made by putting other elements into another crystal's structure, and relaxing or resizing it with learned potentials"}, "values": {"band_gap_eV": 4.44, "gap_type": "indirect, but nearly direct", "valence_top_at": "near k = (0.42, 0, −0.33)", "conduction_bottom_at": "Γ", "least_direct_gap_eV": 4.46, "least_direct_gap_at": "near k = (0.42, 0, −0.33)", "band_gap_with_spin_orbit_eV": 4.43}, "ground_state": {"method": "r²SCAN+rVV10", "program": "dft", "energy_above_hull_meV_per_atom": 0, "band_gap_eV": 3.37, "magnetic_order": "none"}, "notes_on_the_results": {"notes": ["The gap with spin–orbit coupling is HSE06's, less the 0.01 eV that the coupling takes from the gap in r²SCAN on this structure."], "on_the_method": {"known_error": "In our tests on 35 oxides of early transition metals to which it gave over 4 eV, HSE06's gap was always wider than the measured one, mostly an edge of absorption, by 1.0 eV on average."}}, "run_times": {"this_property": ["HSE06 single point with band energies (56 atoms, 8 k-points, bands at 7 k-points): 48 s on 32 vCPUs (Intel Xeon).", "r²SCAN single point, 2 runs (56 atoms): 8 s (18 k-points) and 44 s (60 k-points) on 16 vCPUs (Intel Xeon).", "r²SCAN single point with band energies, 2 runs (56 atoms, 18 k-points): 41 s (bands at 38 k-points) and 1.7 min (bands at 57 k-points) on 16 vCPUs (Intel Xeon).", "r²SCAN+SOC single point with band energies (56 atoms, 18 k-points, with a search for the band edges over many further k-points): 1.7 min on 16 vCPUs (Intel Xeon).", "Together these used 1.7 vCPU-hours.", "Of these, the runs added for a study of the band edges with spin–orbit coupling (methods run: r²SCAN, r²SCAN+SOC) used 79 vCPU-minutes.", "A calculation may also rest on runs that weren't added for it."]}}